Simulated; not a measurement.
{"subject": "Diffusion of Mo's own atoms along the Σ9 (221)[1-10] symmetric tilt boundary of Mo (bcc)", "series": ["Solutes and the host's own atoms diffusing along the Σ9 (221)[1-10] symmetric tilt boundary of Mo (bcc), in which the moving element changes", "Diffusion of the host's own atoms along grain boundaries of Mo (bcc), in which the boundary changes", "Diffusion of the host's own atoms along the Σ9 (221)[1-10] symmetric tilt boundary of metals, in which the host changes"], "method": "Plane-wave PAW r²SCAN, at a cutoff of 450 eV, with no spin–orbit coupling, zero-point energy, tunnelling or entropy. The periodic cell has 144 sites and one defect, 9.5 Å from its images. Its size is fixed, as are the atoms at its second boundary, 12.9 Å away. The perfect crystal's cell has 128 sites, and meshes that are about as dense. A learned potential proposed the defect's forms and the hops between them, some of several atoms at once, within about 4.5 Å of the boundary. An optimiser of ours then relaxed on r²SCAN's forces the forms that might be lowest, and the forms and saddles of the lowest routes, aiming at 0.03 eV/Å, on 4 k-points and with a Gaussian smearing of 0.25 eV. Those runs had no spin. For some lesser hop it found only a path that stays under the route's top, and no saddle. Each relaxed hop was traced from end to end, in steps that move no atom by more than about 1 Å, so a short one may have no points but its ends and its top. No frequencies were calculated. Each energy is a single point on 26 k-points, with a search for lower electronic states, extrapolated from a smearing of 0.15 eV. There the program solves a few k-points and interpolates to the rest, and the search's trials take a coarser mesh. The other methods are such single points on r²SCAN's deciding structures, on 26 k-points, scaled to their own volume of Mo: PBEsol (300 eV, lengths × 0.9932) and RPBE (300 eV, lengths × 1.008). Lengths, charges and moments are r²SCAN's. A route is a chain of hops that carries the defect on without end, at least partly along the named direction, and its migration barrier is its highest point over that defect's lowest form. An activation energy adds the cost of forming that defect, with the host's atoms taken from or given to the perfect crystal.", "known_errors": "In random cases without a gap, a second search, twice as hard and on another potential, changed the easiest direction's value by 0.03 eV on average (2% of the mean value), and by over 0.1 eV in 4 of 32, and the other direction's by 0.02 eV on average (1% of the mean value), and by over 0.1 eV in 3 of 32. In tests, mostly of metals' grain boundaries, a new search in a cell of about twice the area changed the easiest direction's value by 0.15 eV on average (8% of the mean value), and by over 0.1 eV in 7 of 12, and the other direction's by 0.13 eV on average (6% of the mean value), and by over 0.1 eV in 3 of 11. One ordered boundary or interface at 0 K isn't a real one, which is more disordered and has many routes.", "lab_check": "This sort missed its lab check, of activation energies in metals. Differences between guests in one metal were off by 0.41 eV, or 148% of their measured size. Differences between metals' self-diffusion were off by 0.50 eV, or 54% of their measured size. Most guests' measurements are of the triple product, which includes segregation, and were compared with the route's top over the guest in the perfect crystal. The median of three of our higher-energy boundaries stood for a polycrystal. Each was taken in its easiest direction, though a real polycrystal needs the harder ones too.", "clean_boundary": {"method": "r²SCAN", "crystal": "bcc", "sigma": 9, "disorientation_deg": 38.94, "energy_J_m2": 2.258, "excess_volume_A": 0.25, "work_of_separation_J_m2": 4.32, "roomiest_hole_radius_A": 2.11, "roomiest_hole_radius_in_the_bulk_A": 1.76, "repeat_in_coincidence_cells": 1, "found_by": "A search of 2,427 trials on interatomic potentials, ranked by the learned PET-MAD, varied the grains' slide, the boundary's number of atoms and its repeat, at the crystal's composition. r²SCAN relaxed the lowest candidates, and this is the lowest of those that ended soundly, or the simplest that ties with it. Another form lies within 3% of its energy."}, "in_the_perfect_crystal": [{"defect": "the Mo vacancy", "searched": {"PET-MAD": {"starts": 5, "forms": 1, "paths": 2}, "r²SCAN": {"forms": 1, "paths": 1}}, "forms": [{"form": "A", "emptiest_Mo_site_before_it_was_emptied": {"neighbours_A": {"Mo": [2.73, 2.73, 2.73, 2.73, 2.73, 2.73, 2.73, 2.73, 3.15, 3.15, 3.15, 3.15, 3.15, 3.15]}, "next_atom_beyond_those_A": 4.46, "Voronoi_volume_A3": 15.6}, "nearest_atom_to_that_site_now_A": 2.71, "over_the_lowest_form_eV": {"r²SCAN": 0.0}}], "formation_energy_eV": {"r²SCAN": 3.06, "PBEsol": 2.98, "RPBE": 2.76}, "main_hops": [{"hop": 1, "between_forms": ["A", "A"], "atoms_that_move_A": [["Mo", 2.7]], "Mo_at_the_top": {"neighbours_A": {"Mo": [2.65, 2.65, 2.66, 2.68, 2.68, 2.69]}, "next_atom_beyond_those_A": 3.27, "Voronoi_volume_A3": 19.3, "Bader_charge_e": 0.13}, "top_over_its_two_ends_eV": {"r²SCAN": [1.35, 1.35]}, "top_over_the_lowest_form_eV": {"r²SCAN": 1.35}}], "lowest_route_in_any_direction": {"hops_in_a_repeat": 1, "repeat_A": 2.74, "highest_hop": 1, "migration_barrier_eV": {"r²SCAN": 1.35, "PBEsol": 1.24, "RPBE": 1.19}}}, {"defect": "the Mo interstitial", "searched": {"PET-MAD": {"starts": 39, "forms": 3, "paths": 282}, "r²SCAN": {"forms": 3, "paths": 6, "further_tops_looked_at": 29}}, "forms": [{"form": "A", "Mo_atom_farthest_off_a_site": {"neighbours_A": {"Mo": [2.22, 2.28, 2.49, 2.63, 2.63, 2.77, 2.78]}, "next_atom_beyond_those_A": 3.04, "Voronoi_volume_A3": 13.9, "from_the_nearest_Mo_site_A": 1.11, "Bader_charge_e": -0.23}, "host_atoms_well_off_their_sites": 2, "over_the_lowest_form_eV": {"r²SCAN": 0.0}}, {"form": "B", "Mo_atom_farthest_off_a_site": {"neighbours_A": {"Mo": [2.22, 2.28, 2.49, 2.63, 2.63, 2.77, 2.77]}, "next_atom_beyond_those_A": 3.03, "Voronoi_volume_A3": 13.9, "from_the_nearest_Mo_site_A": 1.11, "Bader_charge_e": -0.23}, "host_atoms_well_off_their_sites": 2, "over_the_lowest_form_eV": {"r²SCAN": 0.0}}], "formation_energy_eV": {"r²SCAN": 7.97, "PBEsol": 7.82, "RPBE": 7.41}, "main_hops": [{"hop": 1, "between_forms": ["A", "B"], "atoms_that_move_A": [["Mo", 0.72]], "Mo_at_the_top": {"neighbours_A": {"Mo": [2.25, 2.25, 2.54, 2.54, 2.7, 2.7, 2.85, 2.86]}, "next_atom_beyond_those_A": 3.25, "Voronoi_volume_A3": 13.9, "Bader_charge_e": -0.26}, "top_over_its_two_ends_eV": {"r²SCAN": [0.07, 0.07]}, "top_over_the_lowest_form_eV": {"r²SCAN": 0.07}}], "lowest_route_in_any_direction": {"hops_in_a_repeat": 2, "repeat_A": 5.46, "highest_hop": 1, "migration_barrier_eV": {"r²SCAN": 0.07, "PBEsol": 0.05, "RPBE": 0.06}}}], "at_the_boundary": [{"defect": "the Mo vacancy", "searched": {"PET-MAD": {"starts": 49, "forms": 49, "paths": 805}, "r²SCAN": {"forms": 12, "paths": 6, "further_tops_looked_at": 32}}, "forms": [{"form": "A", "emptiest_Mo_site_before_it_was_emptied": {"height_A": 1.8, "neighbours_A": {"Mo": [2.41, 2.61, 2.68, 2.68, 2.72, 2.84, 2.84, 3.04, 3.08, 3.08]}, "next_atom_beyond_those_A": 3.26, "Voronoi_volume_A3": 16.2}, "nearest_atom_to_that_site_now_A": 1.43, "host_atoms_well_off_their_sites": 4, "over_the_lowest_form_eV": {"r²SCAN": 0.0}}, {"form": "B", "emptiest_Mo_site_before_it_was_emptied": {"height_A": 0.53, "neighbours_A": {"Mo": [2.41, 2.46, 2.58, 2.69, 2.69, 2.8, 2.93, 2.93, 2.93, 2.93, 3.06]}, "next_atom_beyond_those_A": 4.08, "Voronoi_volume_A3": 14.9}, "nearest_atom_to_that_site_now_A": 1.97, "over_the_lowest_form_eV": {"r²SCAN": 0.01}}, {"form": "C", "emptiest_Mo_site_before_it_was_emptied": {"height_A": 0.53, "neighbours_A": {"Mo": [2.41, 2.46, 2.58, 2.69, 2.69, 2.8, 2.93, 2.93, 2.93, 2.93, 3.06]}, "next_atom_beyond_those_A": 4.08, "Voronoi_volume_A3": 14.9}, "nearest_atom_to_that_site_now_A": 1.99, "over_the_lowest_form_eV": {"r²SCAN": 0.05}}, {"form": "D", "emptiest_Mo_site_before_it_was_emptied": {"height_A": 2.84, "neighbours_A": {"Mo": [2.46, 2.65, 2.69, 2.69, 2.75, 2.78, 2.78, 2.88, 3.09, 3.12, 3.12, 3.26, 3.26, 3.26]}, "next_atom_beyond_those_A": 4.36, "Voronoi_volume_A3": 15.4}, "nearest_atom_to_that_site_now_A": 1.42, "host_atoms_well_off_their_sites": 8, "over_the_lowest_form_eV": {"r²SCAN": 0.16}}, {"form": "E", "emptiest_Mo_site_before_it_was_emptied": {"height_A": 2.21, "neighbours_A": {"Mo": [2.59, 2.68, 2.68, 2.72, 2.72, 2.72, 2.73, 2.82, 3.14, 3.16, 3.16, 3.24]}, "next_atom_beyond_those_A": 4.01, "Voronoi_volume_A3": 16.0}, "nearest_atom_to_that_site_now_A": 1.52, "host_atoms_well_off_their_sites": 2, "over_the_lowest_form_eV": {"r²SCAN": 0.21}}, {"form": "F", "emptiest_Mo_site_before_it_was_emptied": {"height_A": 1.8, "neighbours_A": {"Mo": [2.41, 2.61, 2.68, 2.68, 2.72, 2.84, 2.84, 3.04, 3.08, 3.08]}, "next_atom_beyond_those_A": 3.26, "Voronoi_volume_A3": 16.2}, "nearest_atom_to_that_site_now_A": 1.77, "over_the_lowest_form_eV": {"r²SCAN": 0.22}}, {"form": "G", "emptiest_Mo_site_before_it_was_emptied": {"height_A": 2.84, "neighbours_A": {"Mo": [2.46, 2.65, 2.69, 2.69, 2.75, 2.78, 2.78, 2.88, 3.09, 3.12, 3.12, 3.26, 3.26, 3.26]}, "next_atom_beyond_those_A": 4.36, "Voronoi_volume_A3": 15.4}, "nearest_atom_to_that_site_now_A": 1.76, "host_atoms_well_off_their_sites": 2, "over_the_lowest_form_eV": {"r²SCAN": 0.74}}, {"form": "H", "emptiest_Mo_site_before_it_was_emptied": {"height_A": 2.84, "neighbours_A": {"Mo": [2.46, 2.65, 2.69, 2.69, 2.75, 2.78, 2.78, 2.88, 3.09, 3.12, 3.12, 3.26, 3.26, 3.26]}, "next_atom_beyond_those_A": 4.36, "Voronoi_volume_A3": 15.4}, "nearest_atom_to_that_site_now_A": 1.63, "host_atoms_well_off_their_sites": 1, "over_the_lowest_form_eV": {"r²SCAN": 0.95}}, {"form": "I", "emptiest_Mo_site_before_it_was_emptied": {"height_A": 1.78, "neighbours_A": {"Mo": [2.58, 2.58, 2.61, 2.71, 2.74, 2.74, 2.76, 2.76, 3.08, 3.08, 3.17, 3.26]}, "next_atom_beyond_those_A": 3.85, "Voronoi_volume_A3": 15.4}, "nearest_atom_to_that_site_now_A": 1.58, "host_atoms_well_off_their_sites": 1, "over_the_lowest_form_eV": {"r²SCAN": 0.99}}, {"form": "J", "emptiest_Mo_site_before_it_was_emptied": {"height_A": 3.25, "neighbours_A": {"Mo": [2.61, 2.69, 2.69, 2.73, 2.73, 2.76, 2.77, 2.81, 3.16, 3.17, 3.17, 3.17, 3.28, 3.28]}, "next_atom_beyond_those_A": 4.19, "Voronoi_volume_A3": 15.8}, "nearest_atom_to_that_site_now_A": 1.58, "host_atoms_well_off_their_sites": 3, "over_the_lowest_form_eV": {"r²SCAN": 1.18}}, {"form": "K", "emptiest_Mo_site_before_it_was_emptied": {"height_A": 3.25, "neighbours_A": {"Mo": [2.61, 2.69, 2.69, 2.73, 2.73, 2.76, 2.77, 2.81, 3.16, 3.17, 3.17, 3.17, 3.28, 3.28]}, "next_atom_beyond_those_A": 4.19, "Voronoi_volume_A3": 15.8}, "nearest_atom_to_that_site_now_A": 1.5, "host_atoms_well_off_their_sites": 2, "over_the_lowest_form_eV": {"r²SCAN": 1.21}}], "formation_energy_eV": {"r²SCAN": 0.58, "PBEsol": 0.51, "RPBE": 0.44}, "main_hops": [{"hop": 1, "between_forms": ["A", "A"], "atoms_that_move_A": [["Mo", 1.23], ["Mo", 0.99], ["Mo", 0.99]], "Mo_at_the_top": {"height_A": 1.65, "neighbours_A": {"Mo": [2.43, 2.49, 2.67, 2.83, 2.84]}, "next_atom_beyond_those_A": 3.1, "Voronoi_volume_A3": 17.6, "Bader_charge_e": 0.02}, "top_over_its_two_ends_eV": {"r²SCAN": [0.05, 0.05]}, "top_over_the_lowest_form_eV": {"r²SCAN": 0.05}}, {"hop": 2, "between_forms": ["B", "I"], "atoms_that_move_A": [["Mo", 1.36]], "Mo_at_the_top": {"height_A": 1.22, "neighbours_A": {"Mo": [2.41, 2.58, 2.58, 2.63]}, "next_atom_beyond_those_A": 3.07, "Voronoi_volume_A3": 18.1, "Bader_charge_e": 0.05}, "top_over_its_two_ends_eV": {"r²SCAN": [1.05, 0.07]}, "top_over_the_lowest_form_eV": {"r²SCAN": 1.06}}, {"hop": 3, "between_forms": ["D", "G"], "atoms_that_move_A": [["Mo", 1.11], ["Mo", 1.11]], "Mo_at_the_top": {"height_A": 3.05, "neighbours_A": {"Mo": [2.54, 2.59, 2.69, 2.69, 2.79, 2.86, 2.91, 3.12, 3.15]}, "next_atom_beyond_those_A": 3.46, "Voronoi_volume_A3": 17.7, "Bader_charge_e": -0.01}, "top_over_its_two_ends_eV": {"r²SCAN": [0.97, 0.38]}, "top_over_the_lowest_form_eV": {"r²SCAN": 1.13}}, {"hop": 4, "between_forms": ["J", "K"], "atoms_that_move_A": [["Mo", 0.73]], "Mo_at_the_top": {"height_A": 0.91, "neighbours_A": {"Mo": [2.66, 2.66, 2.75, 2.79, 2.79, 2.99, 3.06, 3.06, 3.3, 3.3]}, "next_atom_beyond_those_A": 3.33, "Voronoi_volume_A3": 18.6, "Bader_charge_e": 0.1}, "top": "Its higher end, as no barrier was found between the two.", "top_over_its_two_ends_eV": {"r²SCAN": [0.03, 0.0]}, "top_over_the_lowest_form_eV": {"r²SCAN": 1.21}}, {"hop": 5, "between_forms": ["I", "K"], "atoms_that_move_A": [["Mo", 1.4]], "Mo_at_the_top": {"height_A": 2.59, "neighbours_A": {"Mo": [2.63, 2.72, 2.73, 2.84, 2.86, 2.94, 2.95, 2.95]}, "next_atom_beyond_those_A": 3.28, "Voronoi_volume_A3": 18.5, "Bader_charge_e": 0.12}, "top_over_its_two_ends_eV": {"r²SCAN": [0.64, 0.41]}, "top_over_the_lowest_form_eV": {"r²SCAN": 1.63}}], "lowest_route_along_[1-10]": {"hops_in_a_repeat": 1, "repeat_A": {"[1-10]": 4.46, "[11-4]": 0.0}, "highest_hop": 1, "migration_barrier_eV": {"r²SCAN": 0.05, "PBEsol": 0.06, "RPBE": 0.05}}, "lowest_route_along_[11-4]": {"hops_in_a_repeat": 6, "repeat_A": {"[1-10]": 2.23, "[11-4]": 6.68}, "highest_hop": 5, "migration_barrier_eV": {"r²SCAN": 1.63, "PBEsol": 1.56, "RPBE": 1.52}}}, {"defect": "the Mo interstitial", "searched": {"PET-MAD": {"starts": 174, "forms": 24, "paths": 636}, "r²SCAN": {"forms": 8, "paths": 8, "further_tops_looked_at": 30}}, "forms": [{"form": "A", "Mo_atom_farthest_off_a_site": {"height_A": 0.7, "neighbours_A": {"Mo": [2.31, 2.43, 2.52, 2.69, 2.69, 2.88, 2.88, 2.89, 2.89, 2.9, 3.06]}, "next_atom_beyond_those_A": 3.87, "Voronoi_volume_A3": 14.3, "from_the_nearest_Mo_site_A": 1.71, "Bader_charge_e": -0.23}, "host_atoms_well_off_their_sites": 1, "over_the_lowest_form_eV": {"r²SCAN": 0.0}}, {"form": "B", "Mo_atom_farthest_off_a_site": {"height_A": 1.59, "neighbours_A": {"Mo": [2.49, 2.58, 2.59, 2.63, 2.72, 2.78, 2.86, 3.03, 3.08]}, "next_atom_beyond_those_A": 3.27, "Voronoi_volume_A3": 16.2, "from_the_nearest_Mo_site_A": 1.41, "Bader_charge_e": 0.01}, "host_atoms_well_off_their_sites": 4, "over_the_lowest_form_eV": {"r²SCAN": 0.03}}, {"form": "C", "Mo_atom_farthest_off_a_site": {"height_A": 1.59, "neighbours_A": {"Mo": [2.48, 2.57, 2.58, 2.66, 2.73, 2.78, 2.85, 3.03, 3.04]}, "next_atom_beyond_those_A": 3.27, "Voronoi_volume_A3": 16.2, "from_the_nearest_Mo_site_A": 1.39, "Bader_charge_e": 0.02}, "host_atoms_well_off_their_sites": 5, "over_the_lowest_form_eV": {"r²SCAN": 0.07}}, {"form": "D", "Mo_atom_farthest_off_a_site": {"height_A": 0.67, "neighbours_A": {"Mo": [2.31, 2.45, 2.52, 2.7, 2.72, 2.86, 2.88, 2.9, 2.91, 2.93, 3.07]}, "next_atom_beyond_those_A": 3.81, "Voronoi_volume_A3": 14.5, "from_the_nearest_Mo_site_A": 1.67, "Bader_charge_e": -0.22}, "host_atoms_well_off_their_sites": 2, "over_the_lowest_form_eV": {"r²SCAN": 0.11}}, {"form": "E", "Mo_atom_farthest_off_a_site": {"height_A": 0.64, "neighbours_A": {"Mo": [2.3, 2.46, 2.52, 2.72, 2.72, 2.88, 2.88, 2.9, 2.9, 2.97, 3.07]}, "next_atom_beyond_those_A": 3.77, "Voronoi_volume_A3": 14.6, "from_the_nearest_Mo_site_A": 1.63, "Bader_charge_e": -0.21}, "host_atoms_well_off_their_sites": 3, "over_the_lowest_form_eV": {"r²SCAN": 0.18}}, {"form": "F", "Mo_atom_farthest_off_a_site": {"height_A": 0.36, "neighbours_A": {"Mo": [2.38, 2.52, 2.66, 2.68, 2.68, 2.76, 2.76, 2.98, 3.02, 3.02]}, "next_atom_beyond_those_A": 3.24, "Voronoi_volume_A3": 15.1, "from_the_nearest_Mo_site_A": 1.46, "Bader_charge_e": -0.14}, "host_atoms_well_off_their_sites": 6, "over_the_lowest_form_eV": {"r²SCAN": 0.52}}, {"form": "G", "Mo_atom_farthest_off_a_site": {"height_A": 1.28, "neighbours_A": {"Mo": [2.53, 2.63, 2.67, 2.68, 2.73, 2.76, 2.77, 2.9, 3.01, 3.09]}, "next_atom_beyond_those_A": 3.25, "Voronoi_volume_A3": 16.0, "from_the_nearest_Mo_site_A": 1.73, "Bader_charge_e": -0.03}, "host_atoms_well_off_their_sites": 5, "over_the_lowest_form_eV": {"r²SCAN": 0.74}}, {"form": "H", "Mo_atom_farthest_off_a_site": {"height_A": 2.12, "neighbours_A": {"Mo": [2.55, 2.55, 2.56, 2.6, 2.65, 2.74, 2.78, 2.88, 2.95, 3.19]}, "next_atom_beyond_those_A": 3.28, "Voronoi_volume_A3": 15.5, "from_the_nearest_Mo_site_A": 1.44, "Bader_charge_e": -0.08}, "host_atoms_well_off_their_sites": 5, "over_the_lowest_form_eV": {"r²SCAN": 1.32}}], "formation_energy_eV": {"r²SCAN": 0.67, "PBEsol": 0.62, "RPBE": 0.56}, "main_hops": [{"hop": 1, "between_forms": ["D", "D"], "atoms_that_move_A": [["Mo", 0.98], ["Mo", 0.98]], "Mo_at_the_top": {"height_A": 0.46, "neighbours_A": {"Mo": [2.67, 2.68, 2.85, 2.86, 2.97, 3.01, 3.03, 3.2, 3.24, 3.24, 3.25]}, "next_atom_beyond_those_A": 3.45, "Voronoi_volume_A3": 19.1, "Bader_charge_e": 0.16}, "top_over_its_two_ends_eV": {"r²SCAN": [0.09, 0.09]}, "top_over_the_lowest_form_eV": {"r²SCAN": 0.19}}, {"hop": 2, "between_forms": ["D", "B"], "atoms_that_move_A": [["Mo", 1.39], ["Mo", 1.23]], "Mo_at_the_top": {"height_A": 1.68, "neighbours_A": {"Mo": [2.59, 2.6, 2.66, 2.67, 2.72, 2.76, 2.89, 3.02, 3.03]}, "next_atom_beyond_those_A": 3.53, "Voronoi_volume_A3": 17.1, "Bader_charge_e": -0.04}, "top_over_its_two_ends_eV": {"r²SCAN": [0.59, 0.67]}, "top_over_the_lowest_form_eV": {"r²SCAN": 0.7}}, {"hop": 3, "between_forms": ["D", "B"], "atoms_that_move_A": [["Mo", 1.39], ["Mo", 1.23]], "Mo_at_the_top": {"height_A": 1.68, "neighbours_A": {"Mo": [2.6, 2.6, 2.65, 2.66, 2.72, 2.77, 2.88, 3.02, 3.03]}, "next_atom_beyond_those_A": 3.53, "Voronoi_volume_A3": 17.1, "Bader_charge_e": -0.04}, "top_over_its_two_ends_eV": {"r²SCAN": [0.59, 0.67]}, "top_over_the_lowest_form_eV": {"r²SCAN": 0.7}}, {"hop": 4, "between_forms": ["D", "H"], "atoms_that_move_A": [["Mo", 1.36], ["Mo", 1.32], ["Mo", 1.14]], "Mo_at_the_top": {"height_A": 2.9, "neighbours_A": {"Mo": [2.45, 2.5, 2.51, 2.61, 2.69, 2.73, 2.92, 3.01]}, "next_atom_beyond_those_A": 3.11, "Voronoi_volume_A3": 15.8, "Bader_charge_e": -0.04}, "top_over_its_two_ends_eV": {"r²SCAN": [1.36, 0.15]}, "top_over_the_lowest_form_eV": {"r²SCAN": 1.47}}, {"hop": 5, "between_forms": ["B", "H"], "atoms_that_move_A": [["Mo", 1.48], ["Mo", 1.33], ["Mo", 1.23], ["Mo", 1.1]], "Mo_at_the_top": {"height_A": 1.28, "neighbours_A": {"Mo": [2.52, 2.58, 2.67, 2.71, 2.72, 2.79, 2.81, 2.99, 3.03]}, "next_atom_beyond_those_A": 3.26, "Voronoi_volume_A3": 16.6, "Bader_charge_e": -0.08}, "top_over_its_two_ends_eV": {"r²SCAN": [1.5, 0.21]}, "top_over_the_lowest_form_eV": {"r²SCAN": 1.53}}], "lowest_route_along_[1-10]": {"hops_in_a_repeat": 3, "repeat_A": {"[1-10]": 4.46, "[11-4]": 0.0}, "highest_hop": 2, "migration_barrier_eV": {"r²SCAN": 0.7, "PBEsol": 0.72, "RPBE": 0.69}}, "lowest_route_along_[11-4]": {"highest_hop": 5, "migration_barrier_eV": {"r²SCAN": 1.53, "PBEsol": 1.54, "RPBE": 1.42}}}], "result": {"in the perfect crystal": {"carried_in_r²SCAN_by": "the Mo vacancy", "activation_energy_eV": {"r²SCAN": 4.42, "PBEsol": 4.22, "RPBE": 3.95}}, "along [1-10]": {"carried_in_r²SCAN_by": "the Mo vacancy", "activation_energy_eV": {"r²SCAN": 0.63, "PBEsol": 0.57, "RPBE": 0.49}}, "along [11-4]": {"carried_in_r²SCAN_by": "the Mo interstitial", "activation_energy_eV": {"r²SCAN": 2.2, "PBEsol": 2.07, "RPBE": 1.96}}, "easiest_direction_less_the_perfect_crystal_eV": {"r²SCAN": -3.79, "PBEsol": -3.66, "RPBE": -3.46}, "agreement": "The methods agree on the sign. In r²SCAN, PBEsol and RPBE the activation energy is lower along the boundary. They span 0.33 eV, or 9% of the largest.", "log10_rates": {"about": "The common logarithm of (kT/h) exp(−E/kT), per second, with that activation energy as E. The prefactor is assumed, and entropies and correlation are left out, so it may be off by a few powers of ten.", "at_100_C": {"easiest direction": {"r²SCAN": 4.4, "PBEsol": 5.2, "RPBE": 6.3, "spread": 1.9}, "perfect crystal": {"r²SCAN": -46.8, "PBEsol": -44.1, "RPBE": -40.5, "spread": 6.3}}, "at_400_C": {"easiest direction": {"r²SCAN": 8.4, "PBEsol": 8.9, "RPBE": 9.5, "spread": 1.1}, "perfect crystal": {"r²SCAN": -19.9, "PBEsol": -18.4, "RPBE": -16.4, "spread": 3.5}}}}, "structures": {"of": "the Mo vacancy, at the boundary, relaxed in r²SCAN", "cell_A": [[6.6838, 6.6838, 0.0], [-6.6838, 6.6838, 0.0], [0.0, 0.0, 25.7116]], "boundary_at_z_A": 12.86, "symbols": "Mo Mo Mo Mo Mo Mo Mo Mo Mo Mo Mo Mo Mo Mo Mo Mo Mo Mo Mo Mo Mo Mo Mo Mo Mo Mo Mo Mo Mo Mo Mo Mo Mo Mo Mo Mo Mo Mo Mo Mo Mo Mo Mo Mo Mo Mo Mo Mo Mo Mo Mo Mo Mo Mo Mo Mo Mo Mo Mo Mo Mo Mo Mo Mo Mo Mo Mo Mo Mo Mo Mo Mo Mo Mo Mo Mo Mo Mo Mo Mo Mo Mo Mo Mo Mo Mo Mo Mo Mo Mo Mo Mo Mo Mo Mo Mo Mo Mo Mo Mo Mo Mo Mo Mo Mo Mo Mo Mo Mo Mo Mo Mo Mo Mo Mo Mo Mo Mo Mo Mo Mo Mo Mo Mo Mo Mo Mo Mo Mo Mo Mo Mo Mo Mo Mo Mo Mo Mo Mo Mo Mo Mo Mo", "lowest_form_A": [[-0.0, 12.56, 0.52], [2.23, 11.04, 0.55], [-0.0, 9.53, 0.97], [2.23, 8.12, 1.78], [-0.0, 11.94, 23.91], [-0.0, 6.87, 24.62], [2.23, 8.35, 24.92], [2.23, 5.87, 0.52], [4.46, 4.36, 0.55], [2.23, 2.85, 0.97], [4.46, 1.44, 1.78], [2.23, 5.26, 23.91], [2.23, 0.19, 24.62], [4.46, 1.66, 24.92], [4.46, 12.56, 0.52], [6.68, 11.04, 0.55], [4.46, 9.53, 0.97], [6.68, 8.12, 1.78], [4.46, 11.94, 23.91], [4.46, 6.87, 24.62], [6.68, 8.35, 24.92], [2.23, 13.31, 2.3], [-0.0, 11.75, 2.86], [2.23, 10.3, 3.28], [-0.0, 8.82, 3.84], [2.23, 7.36, 4.4], [2.23, 12.52, 4.92], [-0.0, 11.04, 5.44], [2.23, 9.57, 5.98], [-0.01, 8.1, 6.48], [-0.01, 13.25, 7.01], [2.23, 11.78, 7.53], [-0.02, 10.31, 8.22], [2.23, 8.87, 8.53], [-0.04, 7.29, 9.09], [0.0, 12.66, 9.72], [2.23, 11.12, 10.2], [0.97, 8.79, 11.0], [2.23, 12.69, 12.3], [-0.08, 11.16, 11.83], [2.23, 7.36, 12.95], [-0.04, 8.96, 13.5], [2.23, 10.39, 13.81], [0.0, 11.9, 14.49], [-0.02, 6.71, 15.01], [2.23, 8.23, 15.56], [-0.0, 9.7, 16.06], [2.23, 11.18, 16.58], [-0.0, 12.68, 17.13], [0.0, 7.48, 17.66], [2.23, 8.98, 18.18], [0.0, 10.47, 18.72], [2.23, 11.96, 19.24], [2.23, 6.77, 19.78], [-0.0, 8.25, 20.31], [2.23, 9.75, 20.83], [-0.0, 11.23, 21.35], [2.23, 12.73, 21.9], [2.23, 7.53, 22.42], [0.0, 9.01, 22.98], [2.23, 10.5, 23.47], [4.46, 6.62, 2.3], [2.23, 5.07, 2.86], [4.46, 3.61, 3.27], [2.23, 2.14, 3.84], [4.46, 0.67, 4.39], [4.45, 5.85, 4.92], [2.23, 4.36, 5.43], [4.45, 2.89, 5.98], [2.23, 1.4, 6.46], [2.23, 6.59, 7.03], [4.45, 5.11, 7.55], [2.23, 3.67, 8.15], [4.4, 2.16, 8.54], [2.23, 0.57, 9.01], [2.23, 6.15, 9.8], [4.32, 4.44, 10.22], [2.23, 2.23, 10.83], [5.08, 2.09, 11.07], [4.5, 6.18, 12.25], [2.23, 4.48, 11.9], [4.37, 0.68, 12.98], [2.23, 2.26, 13.5], [4.44, 3.77, 13.87], [2.23, 5.24, 14.51], [2.23, -0.0, 15.04], [4.45, 1.54, 15.57], [2.23, 3.02, 16.06], [4.46, 4.5, 16.59], [2.23, 6.0, 17.12], [2.23, 0.8, 17.66], [4.46, 2.3, 18.19], [2.23, 3.79, 18.72], [4.45, 5.27, 19.24], [4.46, 0.08, 19.78], [2.23, 1.56, 20.31], [4.46, 3.07, 20.83], [2.23, 4.54, 21.36], [4.46, 6.04, 21.9], [4.46, 0.84, 22.42], [2.23, 2.33, 22.98], [4.46, 3.82, 23.47], [6.68, 13.31, 2.3], [4.46, 11.75, 2.86], [6.68, 10.3, 3.27], [4.46, 8.82, 3.84], [6.68, 7.35, 4.39], [6.69, 12.53, 4.92], [4.46, 11.04, 5.44], [6.69, 9.57, 5.98], [4.47, 8.1, 6.48], [4.46, 13.25, 7.01], [6.69, 11.8, 7.55], [4.48, 10.32, 8.22], [6.74, 8.84, 8.54], [4.51, 7.29, 9.09], [4.46, 12.66, 9.73], [6.82, 11.12, 10.22], [3.49, 8.79, 11.0], [6.07, 8.77, 11.08], [6.65, 12.86, 12.25], [4.54, 11.16, 11.83], [6.77, 7.36, 12.98], [4.49, 8.95, 13.5], [6.7, 10.45, 13.87], [4.46, 11.9, 14.49], [4.47, 6.71, 15.02], [6.69, 8.22, 15.57], [4.46, 9.7, 16.06], [6.69, 11.19, 16.59], [4.46, 12.68, 17.13], [4.46, 7.49, 17.66], [6.68, 8.98, 18.19], [4.46, 10.47, 18.72], [6.69, 11.96, 19.24], [6.68, 6.76, 19.78], [4.46, 8.25, 20.31], [6.68, 9.75, 20.83], [4.46, 11.23, 21.35], [6.68, 12.73, 21.9], [6.68, 7.53, 22.42], [4.46, 9.01, 22.99], [6.68, 10.5, 23.47]], "top_of_the_easiest_route_A": [[0.0, 12.56, 0.52], [2.23, 11.04, 0.55], [0.0, 9.53, 0.97], [2.23, 8.12, 1.78], [0.0, 11.94, 23.91], [0.0, 6.87, 24.62], [2.23, 8.35, 24.92], [2.23, 5.87, 0.52], [4.46, 4.36, 0.55], [2.23, 2.85, 0.97], [4.46, 1.44, 1.78], [2.23, 5.26, 23.91], [2.23, 0.19, 24.62], [4.46, 1.66, 24.92], [4.46, 12.56, 0.52], [6.68, 11.04, 0.55], [4.46, 9.53, 0.97], [6.68, 8.12, 1.78], [4.46, 11.94, 23.91], [4.46, 6.87, 24.62], [6.68, 8.35, 24.92], [2.23, 13.32, 2.3], [0.0, 11.76, 2.86], [2.23, 10.3, 3.28], [0.0, 8.83, 3.84], [2.23, 7.36, 4.4], [2.23, 12.54, 4.92], [0.0, 11.05, 5.45], [2.23, 9.59, 5.97], [0.0, 8.12, 6.48], [0.0, 13.26, 7.0], [2.24, 11.81, 7.55], [0.0, 10.31, 8.22], [2.27, 8.88, 8.53], [0.0, 7.3, 9.09], [0.0, 12.62, 9.72], [2.31, 11.12, 10.22], [1.22, 8.79, 11.02], [2.22, 12.7, 12.3], [-0.01, 11.14, 11.85], [2.27, 7.34, 12.94], [-0.01, 8.93, 13.5], [2.25, 10.38, 13.81], [-0.0, 11.87, 14.51], [-0.01, 6.69, 15.01], [2.24, 8.2, 15.55], [-0.0, 9.68, 16.06], [2.23, 11.16, 16.58], [-0.0, 12.65, 17.14], [-0.0, 7.47, 17.65], [2.23, 8.96, 18.18], [-0.0, 10.45, 18.72], [2.23, 11.94, 19.24], [2.22, 6.75, 19.78], [-0.0, 8.24, 20.3], [2.23, 9.74, 20.83], [-0.0, 11.22, 21.35], [2.23, 12.72, 21.9], [2.23, 7.52, 22.42], [0.0, 9.0, 22.98], [2.23, 10.5, 23.47], [4.46, 6.63, 2.3], [2.23, 5.07, 2.86], [4.46, 3.62, 3.27], [2.23, 2.14, 3.84], [4.46, 0.68, 4.4], [4.46, 5.86, 4.92], [2.23, 4.38, 5.43], [4.46, 2.9, 5.97], [2.23, 1.43, 6.46], [2.25, 6.61, 7.03], [4.46, 5.13, 7.55], [2.22, 3.68, 8.15], [4.42, 2.2, 8.53], [2.16, 0.6, 9.06], [2.27, 6.14, 9.8], [4.36, 4.44, 10.23], [2.76, 2.11, 10.93], [5.38, 2.1, 11.03], [4.46, 6.04, 12.3], [2.1, 4.45, 11.85], [4.39, 0.66, 12.94], [2.17, 2.22, 13.49], [4.42, 3.71, 13.81], [2.22, 5.21, 14.49], [2.24, -0.03, 15.03], [4.44, 1.52, 15.55], [2.22, 3.0, 16.05], [4.45, 4.47, 16.58], [2.22, 5.97, 17.13], [2.23, 0.78, 17.66], [4.45, 2.28, 18.18], [2.23, 3.77, 18.72], [4.45, 5.26, 19.24], [4.46, 0.06, 19.78], [2.23, 1.55, 20.31], [4.46, 3.05, 20.83], [2.23, 4.53, 21.36], [4.45, 6.04, 21.9], [4.46, 0.84, 22.42], [2.23, 2.32, 22.98], [4.46, 3.82, 23.47], [6.69, 13.31, 2.3], [4.46, 11.76, 2.86], [6.68, 10.3, 3.27], [4.46, 8.83, 3.84], [6.69, 7.36, 4.4], [6.69, 12.55, 4.93], [4.46, 11.06, 5.44], [6.69, 9.59, 5.98], [4.47, 8.11, 6.47], [4.45, 13.28, 7.02], [6.69, 11.83, 7.53], [4.48, 10.36, 8.18], [6.7, 8.86, 8.54], [4.55, 7.3, 9.08], [4.43, 12.79, 9.78], [6.72, 11.14, 10.15], [3.79, 8.77, 10.96], [6.62, 8.88, 11.21], [6.67, 12.89, 12.23], [4.59, 11.14, 11.83], [6.69, 7.3, 13.06], [4.5, 8.91, 13.49], [6.68, 10.43, 13.89], [4.46, 11.89, 14.49], [4.45, 6.66, 15.03], [6.68, 8.18, 15.58], [4.46, 9.68, 16.05], [6.68, 11.17, 16.6], [4.46, 12.66, 17.13], [4.45, 7.46, 17.66], [6.68, 8.96, 18.19], [4.45, 10.45, 18.72], [6.68, 11.94, 19.24], [6.68, 6.75, 19.79], [4.45, 8.24, 20.31], [6.68, 9.74, 20.83], [4.46, 11.22, 21.36], [6.68, 12.72, 21.9], [6.68, 7.52, 22.42], [4.46, 9.01, 22.98], [6.68, 10.5, 23.47]]}, "run_times": ["search for forms and paths on the learned potential PET-MAD, 3 runs (129 to 145 atoms): 23 to 5,638 s each on 16 vCPUs (AMD EPYC).", "r²SCAN relaxations of forms, paths and saddles in the DFT code, 95 runs (127 to 145 atoms): 190 to 8,907 s each on 8 vCPUs (AMD EPYC, AMD EPYC 9755, Intel Xeon).", "search for forms and paths on the learned potential PET-MAD, 42 runs (127 to 145 atoms): 2 to 2,150 s each on 8 vCPUs (AMD EPYC, Intel Xeon).", "r²SCAN single point, with a search for lower electronic states, in the DFT code, 31 runs (127 to 145 atoms): 33 to 54 s each on one H200.", "PBEsol stresses of the perfect crystal, for its lattice, in the DFT code (1 atoms): 5 s on 16 vCPUs (AMD EPYC).", "PBEsol single point, with a search for lower electronic states, in the DFT code, 12 runs (127 to 145 atoms): 19 to 26 s each on one H200.", "RPBE stresses of the perfect crystal, for its lattice, in the DFT code (1 atoms): 4 s on 16 vCPUs (AMD EPYC).", "RPBE single point, with a search for lower electronic states, in the DFT code, 11 runs (127 to 145 atoms): 15 to 26 s each on one H200.", "r²SCAN single point, with a search for lower electronic states, in the DFT code, 4 runs (127 to 129 atoms): 32 to 34 s each on one H100.", "RPBE single point, with a search for lower electronic states, in the DFT code, 4 runs (127 to 129 atoms): 17 to 18 s each on one H100.", "r²SCAN relaxations of forms, paths and saddles in the DFT code, 2 runs (129 atoms): 15 to 31 s each on one H100.", "PBEsol single point, with a search for lower electronic states, in the DFT code, 3 runs (129 atoms): 21 s each on one H100.", "r²SCAN single point, with a search for lower electronic states, in the DFT code (128 atoms): 265 s on 16 vCPUs (AMD EPYC).", "PBEsol single point, with a search for lower electronic states, in the DFT code (128 atoms): 143 s on 16 vCPUs (AMD EPYC).", "RPBE single point, with a search for lower electronic states, in the DFT code (128 atoms): 108 s on 16 vCPUs (AMD EPYC)."]}